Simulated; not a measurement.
{"series": "Thermal ALD from Rh(hfac)(CO)2 and O3", "what_changes": "the film or its face", "about": "These values are gathered from the members' own records, and the series may have further members that aren't given here. A pair of members is compared in the methods that have both. The methods disagree on it if two put it in opposite orders, each by more than any stated margin, and it's otherwise too close to tell if one is within that margin. Signs are counted likewise. A percentage is null where the mean size is within the margin. Agreement between methods doesn't show that they're right.", "quantities": [{"quantity": "the lowest temperature at which the film grows, limited or not, in K", "methods_and_checks": ["Our own mean-field simulations of thermal ALD on one face of the film, every 25 °C from 50 to 650 °C, with rate constants from plane-wave DFT: rev-vdW-DF2's structures and vibrations, and each functional's single points. Doses are 10 Pa of the precursor for 2 s and 100 Pa of each co-reactant for 10 s. optB88-vdW is close kin to rev-vdW-DF2, and RPBE has no dispersion, which can give a molecule a false barrier to landing. The model has only the film's own surface and buries free carbon only where a quantity says so, so it can miss the decomposition that ends a real window. It assumes that by-products never return, so that an uphill cycle can run, that a dose of Si or B limits itself, and that just one layer of a compound film can react in a cycle, and mixes freely. It also assumes that H and a co-reactant's own species don't crowd the precursor's, though in DFT's layers they do. Many windows rest on that, so a note gives rev-vdW-DF2's value with shared crowding where it differs. Each cycle has its own list of steps, whose choice can change a carbon-bearing precursor's growth hundreds of times, and decide whether there is any. A full layer can jam, since a step's products need their whole size in it, which can give a false lack of growth. Growth can be very sensitive to those sizes: making one residue 7% smaller cut one cycle's a hundredfold, and giving fragments that differ only in H their own sizes, in place of one, moved some onsets by over 200 K, in several functionals alike. Growth counts as the film's where it's near its composition, the precursor doesn't go on depositing with its residues, and no one foreign solid stays favoured, with over one atom a nm² of its foreign elements on the face, through all the doses (in unlimited growth, the precursor's) of the last cycle, or of most of the last ones where they swing. One usually is after some dose, so a real film may be impure. Growth doesn't count as self-limited where a longer dose of the precursor, or of a co-reactant with Al or Zn, was found to raise the deposit steeply, to several layers. All four functionals put every checked deposition from a halide, a carbonyl or RuO4 too far uphill, by about half of its enthalpy's mean size, so a lack of growth, or etching, may be false even where they agree. This model missed our pass mark against published processes (70% of each outcome right, and temperatures within 50 K, better than guessing their median and 75% in order). So did an earlier version, whose cases guided its changes. It ran at its own doses, on flat faces, and is fitted to no case, but wasn't built blind to any. Growth counted, self-limited or not, at any temperature that the paper tried, unless one foreign solid stayed favoured. The figures are rev-vdW-DF2's. Its new cases are too few for a pass. Of 6 processes that grew the metal, it grew it in 3, but all of those are just old cases with one more dose. In 6 that grew an oxide or a nitride, it grew no metal, but nothing else either. For 7 precursors, its temperatures of decomposition were a mean 219 K from the published ones (42% of the absolute temperature; +162 K with its sign), or 120 K (23%; +40 K) if their carbon can become graphite, against 85 K for guessing their median. Many of the published ones are only upper bounds, and one is disputed. On the old cases, which are no test of the changes, it grew the metal in 19 of the 24 that did (RPBE in 4, and rev-vdW-DF2 in 2 if every adsorbate crowds every other), and wrongly in 3 of the 11 that didn't. It was off by 78 K (16%; +58 K) in 18 lowest reported temperatures of growth, against 47 K for guessing, and by 267 K (50%; +255 K) in 8 of decomposition, or 126 K (24%; +37 K) with graphite, against 86 K. Temperatures outside 50 to 650 °C count as those ends, and without graphite 9 of the 15 precursors didn't decompose below 650 °C. Most of the processes that grew the metal burn the ligands of Ru, Rh or Ir, and none confirms the model's growth from a chloride, or of a silicide or an aluminide. The model also missed our pass mark on published processes for Co, Cu, Ni, Pt, W and four nitrides, with no silicide or aluminide among them. They were listed beforehand, but the model was then changed after runs on closely related cycles, and a few weren't calculated. In rev-vdW-DF2 it grew the metal in 13 of 15 that did (7 if every adsorbate crowds every other, and 4 in RPBE), though two of those were only a Cu precursor's own decomposition. The count stayed at 13 until more of nitrogen's steps were added, which made it 14, but that came after these results had been seen, so the gain is no test. It grew the metal in just 2 of 12 more that had been set aside as poorer tests. It grew a conducting nitride in 2 of 10 that did, and only from 450 °C. Of 28 that gave an oxide, another nitride or nothing, it wrongly grew the conductor in 11 (4 with that crowding), and nothing in 14. With O₂ or O₃ as the only co-reactant, all 12 processes of Co, Cu, Ni and W really gave oxides, but it gave the metal in 7. It was off by a mean 122 K (23% of the absolute temperature; +89 K with its sign) in 11 lowest reported temperatures of growth, most of all on the nitrides, against 79 K for guessing their median. In 11 temperatures of decomposition, many only bounds and none on Cu or Ni, it was off by 264 K (51%; +264 K), or 135 K (26%; +84 K) with graphite, against 66 K. Those figures count as 650 °C the 2 that didn't grow below that, and the 7 that didn't decompose (1 with graphite)."], "members": [{"member": "Rh(100)", "note": "None up to 923 K in rev-vdW-DF2, optB88-vdW and RPBE. With shared crowding, 648 K. The cycles already deposit from 598 K in r²SCAN+rVV10 (solid Rh2O3), and only the favouring of that solid keeps this from counting. How much of it would form wasn't calculated. Its outcome depends on steps whose tops weren't found. The precursor's carbon has no sink in the model's main runs, so any that stays shuts the face, and limits the growth by assumption. A lack of deposition by the precursor alone, or a window's upper end, is therefore no sign that it's stable. In the other limit, if its carbon can also become graphite with no barrier, which may be too easy, the precursor alone still stops up to 650 °C in rev-vdW-DF2. Other residues, or fragments that don't reach bare C, can still shut the face, so that is no sign of stability either. RhO2 leaves as fast as its vapour pressure in the model allows at 350 to 450 °C in RPBE. That rate is an upper bound, and the pressure can be several powers of ten off, so any etching, onset or end of growth there is unsure. Up to 400 °C the film is etched as RhO2 in only some functionals (375 to 400 °C in RPBE), so that may be their error. At 375 °C that gas's vapour pressure is about 1e-17 Pa in rev-vdW-DF2, 1e-23 Pa in r²SCAN+rVV10, 1e-18 Pa in optB88-vdW and 1e-5 Pa in RPBE. Near or below the simulated amounts of O*, DFT's layers rebuild the face or react, so their saturation is unsure, and a real face may go on reacting.", "r²SCAN+rVV10": 623.0}, {"member": "Rh(111)", "note": "None up to 923 K in RPBE. With shared crowding, 723 K. The cycles already deposit from 598 K in r²SCAN+rVV10 (solid Rh2O3), and only the favouring of that solid keeps this from counting. How much of it would form wasn't calculated. At 400 °C rev-vdW-DF2 favours solid C after Rh(hfac)(CO)2, by 0.03 eV an atom; and RhO2 after O3, by 1.05 eV an atom. The model keeps such atoms on top, for another dose to remove, so a real film may be less pure, or that solid. The precursor's carbon has no sink in the model's main runs, so any that stays shuts the face, and limits the growth by assumption. A lack of deposition by the precursor alone, or a window's upper end, is therefore no sign that it's stable. In the other limit, if its carbon can also become graphite with no barrier, which may be too easy, the precursor alone still stops up to 650 °C in rev-vdW-DF2. Other residues, or fragments that don't reach bare C, can still shut the face, so that is no sign of stability either. RhO2 leaves as fast as its vapour pressure in the model allows at 350 °C in RPBE. That rate is an upper bound, and the pressure can be several powers of ten off, so any etching, onset or end of growth there is unsure.", "rev-vdW-DF2": 648.0, "r²SCAN+rVV10": 623.0, "optB88-vdW": 648.0}, {"member": "Rh(211)", "note": "None up to 923 K in RPBE. With shared crowding, 698 K. At 525 °C rev-vdW-DF2 favours solid C after Rh(hfac)(CO)2, by 0.44 eV an atom; and RhO2 after O3, by 0.74 eV an atom. The model keeps such atoms on top, for another dose to remove, so a real film may be less pure, or that solid. In the model all sites are alike, and each fragment and top has the best place that was found, so on this face every site can act as the step's edge, and the terraces have no paths of their own. As the precursor lands, a ligand already lets go of much of its hold on the metal, so its binding includes that, and its first barriers aren't those of the whole molecule. Whether a search finds such a form is partly chance, and can make similar precursors' binding differ by over 2 eV. The precursor's carbon has no sink in the model's main runs, so any that stays shuts the face, and limits the growth by assumption. A lack of deposition by the precursor alone, or a window's upper end, is therefore no sign that it's stable. In the other limit, if its carbon can also become graphite with no barrier, which may be too easy, the precursor alone still stops up to 650 °C in rev-vdW-DF2. Other residues, or fragments that don't reach bare C, can still shut the face, so that is no sign of stability either. RhO2 leaves as fast as its vapour pressure in the model allows at 375 to 650 °C in RPBE. That rate is an upper bound, and the pressure can be several powers of ten off, so any etching, onset or end of growth there is unsure. Up to 400 °C the film is etched as RhO2 in only some functionals (375 to 400 °C in RPBE), so that may be their error. At 375 °C that gas's vapour pressure is about 1e-17 Pa in rev-vdW-DF2, 1e-23 Pa in r²SCAN+rVV10, 1e-18 Pa in optB88-vdW and 1e-5 Pa in RPBE. In rev-vdW-DF2 at 50 to 125 and 325 to 650 °C the cycles leave over 1.5 units of adsorbed oxide on each nm². It's crowded by its footprint, a rough rule on which the growth can depend strongly. Near or below the simulated amounts of O*, DFT's layers rebuild the face or react, so their saturation is unsure, and a real face may go on reacting.", "rev-vdW-DF2": 798.0, "r²SCAN+rVV10": 748.0, "optB88-vdW": 823.0}], "agreement": {"margin": 25.0, "all methods": {"on_each_member's_sign": {"agree": 2, "disagree": 0}, "on_each_pair's_order": {"agree": 1, "disagree": 0}}, "rev-vdW-DF2 against r²SCAN+rVV10": {"on_each_member's_sign": {"agree": 2, "disagree": 0}, "on_each_pair's_order": {"agree": 1, "disagree": 0}, "mean_difference": 37.5, "mean_absolute_difference_as_percent_of_the_mean_size": 5.5, "mean_absolute_difference_in_changes_between_members_as_percent_of_their_mean_size": 20.0}, "optB88-vdW against r²SCAN+rVV10": {"on_each_member's_sign": {"agree": 2, "disagree": 0}, "on_each_pair's_order": {"agree": 1, "disagree": 0}, "mean_difference": 50.0, "mean_absolute_difference_as_percent_of_the_mean_size": 7.3, "mean_absolute_difference_in_changes_between_members_as_percent_of_their_mean_size": 40.0}}}, {"quantity": "the lowest temperature at which one dose of the precursor by itself leaves a C atom a nm² in broken ligands, in K", "methods_and_checks": ["Our own mean-field simulations of thermal ALD on one face of the film, every 25 °C from 50 to 650 °C, with rate constants from plane-wave DFT: rev-vdW-DF2's structures and vibrations, and each functional's single points. Doses are 10 Pa of the precursor for 2 s and 100 Pa of each co-reactant for 10 s. optB88-vdW is close kin to rev-vdW-DF2, and RPBE has no dispersion, which can give a molecule a false barrier to landing. The model has only the film's own surface and buries free carbon only where a quantity says so, so it can miss the decomposition that ends a real window. It assumes that by-products never return, so that an uphill cycle can run, that a dose of Si or B limits itself, and that just one layer of a compound film can react in a cycle, and mixes freely. It also assumes that H and a co-reactant's own species don't crowd the precursor's, though in DFT's layers they do. Many windows rest on that, so a note gives rev-vdW-DF2's value with shared crowding where it differs. Each cycle has its own list of steps, whose choice can change a carbon-bearing precursor's growth hundreds of times, and decide whether there is any. A full layer can jam, since a step's products need their whole size in it, which can give a false lack of growth. Growth can be very sensitive to those sizes: making one residue 7% smaller cut one cycle's a hundredfold, and giving fragments that differ only in H their own sizes, in place of one, moved some onsets by over 200 K, in several functionals alike. Growth counts as the film's where it's near its composition, the precursor doesn't go on depositing with its residues, and no one foreign solid stays favoured, with over one atom a nm² of its foreign elements on the face, through all the doses (in unlimited growth, the precursor's) of the last cycle, or of most of the last ones where they swing. One usually is after some dose, so a real film may be impure. Growth doesn't count as self-limited where a longer dose of the precursor, or of a co-reactant with Al or Zn, was found to raise the deposit steeply, to several layers. All four functionals put every checked deposition from a halide, a carbonyl or RuO4 too far uphill, by about half of its enthalpy's mean size, so a lack of growth, or etching, may be false even where they agree. This model missed our pass mark against published processes (70% of each outcome right, and temperatures within 50 K, better than guessing their median and 75% in order). So did an earlier version, whose cases guided its changes. It ran at its own doses, on flat faces, and is fitted to no case, but wasn't built blind to any. Growth counted, self-limited or not, at any temperature that the paper tried, unless one foreign solid stayed favoured. The figures are rev-vdW-DF2's. Its new cases are too few for a pass. Of 6 processes that grew the metal, it grew it in 3, but all of those are just old cases with one more dose. In 6 that grew an oxide or a nitride, it grew no metal, but nothing else either. For 7 precursors, its temperatures of decomposition were a mean 219 K from the published ones (42% of the absolute temperature; +162 K with its sign), or 120 K (23%; +40 K) if their carbon can become graphite, against 85 K for guessing their median. Many of the published ones are only upper bounds, and one is disputed. On the old cases, which are no test of the changes, it grew the metal in 19 of the 24 that did (RPBE in 4, and rev-vdW-DF2 in 2 if every adsorbate crowds every other), and wrongly in 3 of the 11 that didn't. It was off by 78 K (16%; +58 K) in 18 lowest reported temperatures of growth, against 47 K for guessing, and by 267 K (50%; +255 K) in 8 of decomposition, or 126 K (24%; +37 K) with graphite, against 86 K. Temperatures outside 50 to 650 °C count as those ends, and without graphite 9 of the 15 precursors didn't decompose below 650 °C. Most of the processes that grew the metal burn the ligands of Ru, Rh or Ir, and none confirms the model's growth from a chloride, or of a silicide or an aluminide. The model also missed our pass mark on published processes for Co, Cu, Ni, Pt, W and four nitrides, with no silicide or aluminide among them. They were listed beforehand, but the model was then changed after runs on closely related cycles, and a few weren't calculated. In rev-vdW-DF2 it grew the metal in 13 of 15 that did (7 if every adsorbate crowds every other, and 4 in RPBE), though two of those were only a Cu precursor's own decomposition. The count stayed at 13 until more of nitrogen's steps were added, which made it 14, but that came after these results had been seen, so the gain is no test. It grew the metal in just 2 of 12 more that had been set aside as poorer tests. It grew a conducting nitride in 2 of 10 that did, and only from 450 °C. Of 28 that gave an oxide, another nitride or nothing, it wrongly grew the conductor in 11 (4 with that crowding), and nothing in 14. With O₂ or O₃ as the only co-reactant, all 12 processes of Co, Cu, Ni and W really gave oxides, but it gave the metal in 7. It was off by a mean 122 K (23% of the absolute temperature; +89 K with its sign) in 11 lowest reported temperatures of growth, most of all on the nitrides, against 79 K for guessing their median. In 11 temperatures of decomposition, many only bounds and none on Cu or Ni, it was off by 264 K (51%; +264 K), or 135 K (26%; +84 K) with graphite, against 66 K. Those figures count as 650 °C the 2 that didn't grow below that, and the 7 that didn't decompose (1 with graphite)."], "members": [{"member": "Rh(100)", "note": "Perhaps lower in rev-vdW-DF2, r²SCAN+rVV10, optB88-vdW and RPBE. Its outcome depends on steps whose tops weren't found. The precursor's carbon has no sink in the model's main runs, so any that stays shuts the face, and limits the growth by assumption. A lack of deposition by the precursor alone, or a window's upper end, is therefore no sign that it's stable. In the other limit, if its carbon can also become graphite with no barrier, which may be too easy, the precursor alone still stops up to 650 °C in rev-vdW-DF2. Other residues, or fragments that don't reach bare C, can still shut the face, so that is no sign of stability either. Near or below the simulated amounts of O*, DFT's layers rebuild the face or react, so their saturation is unsure, and a real face may go on reacting.", "rev-vdW-DF2": 323.0, "r²SCAN+rVV10": 323.0, "optB88-vdW": 323.0, "RPBE": 323.0}, {"member": "Rh(111)", "note": "Perhaps lower in rev-vdW-DF2 and optB88-vdW. The precursor's carbon has no sink in the model's main runs, so any that stays shuts the face, and limits the growth by assumption. A lack of deposition by the precursor alone, or a window's upper end, is therefore no sign that it's stable. In the other limit, if its carbon can also become graphite with no barrier, which may be too easy, the precursor alone still stops up to 650 °C in rev-vdW-DF2. Other residues, or fragments that don't reach bare C, can still shut the face, so that is no sign of stability either.", "rev-vdW-DF2": 323.0, "r²SCAN+rVV10": 348.0, "optB88-vdW": 323.0, "RPBE": 498.0}, {"member": "Rh(211)", "note": "Perhaps lower in rev-vdW-DF2, r²SCAN+rVV10, optB88-vdW and RPBE. In the model all sites are alike, and each fragment and top has the best place that was found, so on this face every site can act as the step's edge, and the terraces have no paths of their own. As the precursor lands, a ligand already lets go of much of its hold on the metal, so its binding includes that, and its first barriers aren't those of the whole molecule. Whether a search finds such a form is partly chance, and can make similar precursors' binding differ by over 2 eV. The precursor's carbon has no sink in the model's main runs, so any that stays shuts the face, and limits the growth by assumption. A lack of deposition by the precursor alone, or a window's upper end, is therefore no sign that it's stable. In the other limit, if its carbon can also become graphite with no barrier, which may be too easy, the precursor alone still stops up to 650 °C in rev-vdW-DF2. Other residues, or fragments that don't reach bare C, can still shut the face, so that is no sign of stability either. Near or below the simulated amounts of O*, DFT's layers rebuild the face or react, so their saturation is unsure, and a real face may go on reacting.", "rev-vdW-DF2": 323.0, "r²SCAN+rVV10": 323.0, "optB88-vdW": 323.0, "RPBE": 323.0}], "agreement": {"margin": 25.0, "all methods but RPBE": {"on_each_member's_sign": {"agree": 3, "disagree": 0}, "on_each_pair's_order": {"agree": 0, "disagree": 0, "too_close_to_tell": 3}}, "all methods": {"on_each_member's_sign": {"agree": 3, "disagree": 0}, "on_each_pair's_order": {"agree": 0, "disagree": 0, "too_close_to_tell": 3}}, "r²SCAN+rVV10 against rev-vdW-DF2": {"on_each_member's_sign": {"agree": 3, "disagree": 0}, "on_each_pair's_order": {"agree": 0, "disagree": 0, "too_close_to_tell": 3}, "mean_difference": 8.33, "mean_absolute_difference_as_percent_of_the_mean_size": 2.6, "mean_absolute_difference_in_changes_between_members_as_percent_of_their_mean_size": null}, "optB88-vdW against rev-vdW-DF2": {"on_each_member's_sign": {"agree": 3, "disagree": 0}, "on_each_pair's_order": {"agree": 0, "disagree": 0, "too_close_to_tell": 3}, "mean_difference": 0.0, "mean_absolute_difference_as_percent_of_the_mean_size": 0.0, "mean_absolute_difference_in_changes_between_members_as_percent_of_their_mean_size": null}, "RPBE against rev-vdW-DF2": {"on_each_member's_sign": {"agree": 3, "disagree": 0}, "on_each_pair's_order": {"agree": 0, "disagree": 0, "too_close_to_tell": 3}, "mean_difference": 58.3, "mean_absolute_difference_as_percent_of_the_mean_size": 18.1, "mean_absolute_difference_in_changes_between_members_as_percent_of_their_mean_size": null}}}, {"quantity": "the width of the film's window of self-limited growth up to 400 °C, in K (25 for each temperature in it)", "methods_and_checks": ["Our own mean-field simulations of thermal ALD on one face of the film, every 25 °C from 50 to 650 °C, with rate constants from plane-wave DFT: rev-vdW-DF2's structures and vibrations, and each functional's single points. Doses are 10 Pa of the precursor for 2 s and 100 Pa of each co-reactant for 10 s. optB88-vdW is close kin to rev-vdW-DF2, and RPBE has no dispersion, which can give a molecule a false barrier to landing. The model has only the film's own surface and buries free carbon only where a quantity says so, so it can miss the decomposition that ends a real window. It assumes that by-products never return, so that an uphill cycle can run, that a dose of Si or B limits itself, and that just one layer of a compound film can react in a cycle, and mixes freely. It also assumes that H and a co-reactant's own species don't crowd the precursor's, though in DFT's layers they do. Many windows rest on that, so a note gives rev-vdW-DF2's value with shared crowding where it differs. Each cycle has its own list of steps, whose choice can change a carbon-bearing precursor's growth hundreds of times, and decide whether there is any. A full layer can jam, since a step's products need their whole size in it, which can give a false lack of growth. Growth can be very sensitive to those sizes: making one residue 7% smaller cut one cycle's a hundredfold, and giving fragments that differ only in H their own sizes, in place of one, moved some onsets by over 200 K, in several functionals alike. Growth counts as the film's where it's near its composition, the precursor doesn't go on depositing with its residues, and no one foreign solid stays favoured, with over one atom a nm² of its foreign elements on the face, through all the doses (in unlimited growth, the precursor's) of the last cycle, or of most of the last ones where they swing. One usually is after some dose, so a real film may be impure. Growth doesn't count as self-limited where a longer dose of the precursor, or of a co-reactant with Al or Zn, was found to raise the deposit steeply, to several layers. All four functionals put every checked deposition from a halide, a carbonyl or RuO4 too far uphill, by about half of its enthalpy's mean size, so a lack of growth, or etching, may be false even where they agree. This model missed our pass mark against published processes (70% of each outcome right, and temperatures within 50 K, better than guessing their median and 75% in order). So did an earlier version, whose cases guided its changes. It ran at its own doses, on flat faces, and is fitted to no case, but wasn't built blind to any. Growth counted, self-limited or not, at any temperature that the paper tried, unless one foreign solid stayed favoured. The figures are rev-vdW-DF2's. Its new cases are too few for a pass. Of 6 processes that grew the metal, it grew it in 3, but all of those are just old cases with one more dose. In 6 that grew an oxide or a nitride, it grew no metal, but nothing else either. For 7 precursors, its temperatures of decomposition were a mean 219 K from the published ones (42% of the absolute temperature; +162 K with its sign), or 120 K (23%; +40 K) if their carbon can become graphite, against 85 K for guessing their median. Many of the published ones are only upper bounds, and one is disputed. On the old cases, which are no test of the changes, it grew the metal in 19 of the 24 that did (RPBE in 4, and rev-vdW-DF2 in 2 if every adsorbate crowds every other), and wrongly in 3 of the 11 that didn't. It was off by 78 K (16%; +58 K) in 18 lowest reported temperatures of growth, against 47 K for guessing, and by 267 K (50%; +255 K) in 8 of decomposition, or 126 K (24%; +37 K) with graphite, against 86 K. Temperatures outside 50 to 650 °C count as those ends, and without graphite 9 of the 15 precursors didn't decompose below 650 °C. Most of the processes that grew the metal burn the ligands of Ru, Rh or Ir, and none confirms the model's growth from a chloride, or of a silicide or an aluminide. The model also missed our pass mark on published processes for Co, Cu, Ni, Pt, W and four nitrides, with no silicide or aluminide among them. They were listed beforehand, but the model was then changed after runs on closely related cycles, and a few weren't calculated. In rev-vdW-DF2 it grew the metal in 13 of 15 that did (7 if every adsorbate crowds every other, and 4 in RPBE), though two of those were only a Cu precursor's own decomposition. The count stayed at 13 until more of nitrogen's steps were added, which made it 14, but that came after these results had been seen, so the gain is no test. It grew the metal in just 2 of 12 more that had been set aside as poorer tests. It grew a conducting nitride in 2 of 10 that did, and only from 450 °C. Of 28 that gave an oxide, another nitride or nothing, it wrongly grew the conductor in 11 (4 with that crowding), and nothing in 14. With O₂ or O₃ as the only co-reactant, all 12 processes of Co, Cu, Ni and W really gave oxides, but it gave the metal in 7. It was off by a mean 122 K (23% of the absolute temperature; +89 K with its sign) in 11 lowest reported temperatures of growth, most of all on the nitrides, against 79 K for guessing their median. In 11 temperatures of decomposition, many only bounds and none on Cu or Ni, it was off by 264 K (51%; +264 K), or 135 K (26%; +84 K) with graphite, against 66 K. Those figures count as 650 °C the 2 that didn't grow below that, and the 7 that didn't decompose (1 with graphite)."], "members": [{"member": "Rh(100)", "note": "With shared crowding, 50 K. Its outcome depends on steps whose tops weren't found. The precursor's carbon has no sink in the model's main runs, so any that stays shuts the face, and limits the growth by assumption. A lack of deposition by the precursor alone, or a window's upper end, is therefore no sign that it's stable. In the other limit, if its carbon can also become graphite with no barrier, which may be too easy, the precursor alone still stops up to 650 °C in rev-vdW-DF2. Other residues, or fragments that don't reach bare C, can still shut the face, so that is no sign of stability either. RhO2 leaves as fast as its vapour pressure in the model allows at 350 to 450 °C in RPBE. That rate is an upper bound, and the pressure can be several powers of ten off, so any etching, onset or end of growth there is unsure. Up to 400 °C the film is etched as RhO2 in only some functionals (375 to 400 °C in RPBE), so that may be their error. At 375 °C that gas's vapour pressure is about 1e-17 Pa in rev-vdW-DF2, 1e-23 Pa in r²SCAN+rVV10, 1e-18 Pa in optB88-vdW and 1e-5 Pa in RPBE. Near or below the simulated amounts of O*, DFT's layers rebuild the face or react, so their saturation is unsure, and a real face may go on reacting.", "rev-vdW-DF2": 0.0, "r²SCAN+rVV10": 25.0, "optB88-vdW": 0.0, "RPBE": 0.0}, {"member": "Rh(111)", "note": "With shared crowding, 0 K. At 400 °C rev-vdW-DF2 favours solid C after Rh(hfac)(CO)2, by 0.03 eV an atom; and RhO2 after O3, by 1.05 eV an atom. The model keeps such atoms on top, for another dose to remove, so a real film may be less pure, or that solid. The precursor's carbon has no sink in the model's main runs, so any that stays shuts the face, and limits the growth by assumption. A lack of deposition by the precursor alone, or a window's upper end, is therefore no sign that it's stable. In the other limit, if its carbon can also become graphite with no barrier, which may be too easy, the precursor alone still stops up to 650 °C in rev-vdW-DF2. Other residues, or fragments that don't reach bare C, can still shut the face, so that is no sign of stability either. RhO2 leaves as fast as its vapour pressure in the model allows at 350 °C in RPBE. That rate is an upper bound, and the pressure can be several powers of ten off, so any etching, onset or end of growth there is unsure.", "rev-vdW-DF2": 50.0, "r²SCAN+rVV10": 75.0, "optB88-vdW": 50.0, "RPBE": 0.0}, {"member": "Rh(211)", "note": "In the model all sites are alike, and each fragment and top has the best place that was found, so on this face every site can act as the step's edge, and the terraces have no paths of their own. As the precursor lands, a ligand already lets go of much of its hold on the metal, so its binding includes that, and its first barriers aren't those of the whole molecule. Whether a search finds such a form is partly chance, and can make similar precursors' binding differ by over 2 eV. The precursor's carbon has no sink in the model's main runs, so any that stays shuts the face, and limits the growth by assumption. A lack of deposition by the precursor alone, or a window's upper end, is therefore no sign that it's stable. In the other limit, if its carbon can also become graphite with no barrier, which may be too easy, the precursor alone still stops up to 650 °C in rev-vdW-DF2. Other residues, or fragments that don't reach bare C, can still shut the face, so that is no sign of stability either. RhO2 leaves as fast as its vapour pressure in the model allows at 375 to 650 °C in RPBE. That rate is an upper bound, and the pressure can be several powers of ten off, so any etching, onset or end of growth there is unsure. Up to 400 °C the film is etched as RhO2 in only some functionals (375 to 400 °C in RPBE), so that may be their error. At 375 °C that gas's vapour pressure is about 1e-17 Pa in rev-vdW-DF2, 1e-23 Pa in r²SCAN+rVV10, 1e-18 Pa in optB88-vdW and 1e-5 Pa in RPBE. In rev-vdW-DF2 at 50 to 125 and 325 to 650 °C the cycles leave over 1.5 units of adsorbed oxide on each nm². It's crowded by its footprint, a rough rule on which the growth can depend strongly. Near or below the simulated amounts of O*, DFT's layers rebuild the face or react, so their saturation is unsure, and a real face may go on reacting.", "rev-vdW-DF2": 0.0, "r²SCAN+rVV10": 0.0, "optB88-vdW": 0.0, "RPBE": 0.0}], "agreement": {"margin": 25.0, "all methods but RPBE": {"on_each_member's_sign": {"agree": 1, "disagree": 0, "too_close_to_tell": 2}, "on_each_pair's_order": {"agree": 2, "disagree": 0, "too_close_to_tell": 1}}, "all methods": {"on_each_member's_sign": {"agree": 0, "disagree": 0, "too_close_to_tell": 3}, "on_each_pair's_order": {"agree": 0, "disagree": 0, "too_close_to_tell": 3}}, "r²SCAN+rVV10 against rev-vdW-DF2": {"on_each_member's_sign": {"agree": 1, "disagree": 0, "too_close_to_tell": 2}, "on_each_pair's_order": {"agree": 2, "disagree": 0, "too_close_to_tell": 1}, "mean_difference": 16.7, "mean_absolute_difference_as_percent_of_the_mean_size": null, "mean_absolute_difference_in_changes_between_members_as_percent_of_their_mean_size": 50.0}, "optB88-vdW against rev-vdW-DF2": {"on_each_member's_sign": {"agree": 1, "disagree": 0, "too_close_to_tell": 2}, "on_each_pair's_order": {"agree": 2, "disagree": 0, "too_close_to_tell": 1}, "mean_difference": 0.0, "mean_absolute_difference_as_percent_of_the_mean_size": null, "mean_absolute_difference_in_changes_between_members_as_percent_of_their_mean_size": 0.0}, "RPBE against rev-vdW-DF2": {"on_each_member's_sign": {"agree": 0, "disagree": 0, "too_close_to_tell": 3}, "on_each_pair's_order": {"agree": 0, "disagree": 0, "too_close_to_tell": 3}, "mean_difference": -16.7, "mean_absolute_difference_as_percent_of_the_mean_size": null, "mean_absolute_difference_in_changes_between_members_as_percent_of_their_mean_size": 100.0}}}]}